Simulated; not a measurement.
{"formula": "Sr3SnO", "space_group": "Pm-3m", "property": "Bader charges", "method": {"name": "r²SCAN+rVV10, with Bader's analysis of the density", "program": "our DFT code", "known_error": "In our tests on over 100 crystals, our DFT code's and VASP's mean charges of an element differed by 0.01 e in the median, and by about 0.3 e at most, in perchlorates, where our DFT code's match a calculation with all the electrons."}, "notes": ["A Bader charge is not an oxidation state: in a salt it's usually smaller, and in an alloy it also counts how the atoms share the space.", "Our own script averages the atoms' charges, and gives any maximum of the density on a bond between two like atoms of a non-metal or metalloid to those atoms.", "Electrons between the atoms, as in an electride, count as an atom's unless the density has a maximum there.", "The values leave out spin–orbit coupling."], "caution": "The crystal's structure or ground state is in some doubt; see the notes after the results.", "structure": {"cell": {"a": 5.122}, "sites": [["Sr", "3c", 0, 0.5, 0.5], ["Sn", "1a", 0, 0, 0], ["O", "1b", 0.5, 0.5, 0.5]], "relaxed_in": "r²SCAN+rVV10", "starting_structure": "a guess, made by putting other elements into a known structure and scaling its cell"}, "values": {"mean_charges_e": {"Sr": 1.34, "Sn": -2.46, "O": -1.56}, "mean_basin_volumes_Å3": {"Sr": 20.3, "Sn": 56.9, "O": 16.6}}, "ground_state": {"method": "r²SCAN+rVV10", "program": "our DFT code", "energy_above_hull_meV_per_atom": 0, "magnetic_order": "none"}, "notes_on_the_results": {"notes": ["The remaining notes are on the crystal's structure and ground state.", "The crystal's relaxation began in space group Pnma with 20 atoms in the primitive cell, and ended within 0.03 Å of the higher symmetry of space group Pm-3m.", "The ground state's bands, in r²SCAN+rVV10, touch or overlap only slightly, and that functional can close a real gap."]}, "run_times": {"this_property": ["Our DFT code, r²SCAN+rVV10 single point with Bader charges (5 atoms, 686 k-points): 9 s on 4 vCPUs (AMD EPYC)."]}}